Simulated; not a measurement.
{"property": "local vibrational modes of a defect", "host": "rock-salt MgO", "formula": "MgO", "defect": "Al on a site of Mg paired with B on a site of Mg", "symbol": "Al_Mg–B_Mg", "charge": "+1", "space_group_of_the_host": "Fm-3m", "series": ["Local modes of B on a site of Mg paired with another defect, in rock-salt MgO", "Local modes of Al_Mg–B_Mg in rock-salt MgO, by charge", "Local modes of Al_Mg–B_Mg(+1) across hosts"], "method": "Every value is calculated by DFT, and not measured, in the plane-wave PAW program VASP 6.6.1, and is in the meta-GGA r²SCAN unless it's under another method's name. The cell has 78 sites, on the lattice of r²SCAN in our DFT code, with one mean-value k-point, a cutoff of 500 eV and the PAW files Al, B_GW, Mg and O_GW_new. Its charge has a uniform background, and its forces no correction for that. Each run began with a rough one in PBEsol, from neutral atoms, whose mismatch in charge can set off a BRMIX warning there. The form and spin that it starts from were the lowest at this charge in HSE06, in a search of many sites, shapes and spins in our DFT code, on an earlier build, in which this charge is stable for some Fermi levels. That leaves out states whose carrier spreads into the host's bands. Such a search misses a lower form in about 4% of cases. r²SCAN relaxed that start, and moved each light atom (B#2 and Al#1) by ±0.02 Å along three axes. The other force constants began as the perfect supercell's in r²SCAN, with guessed springs for new bonds. Those that a local mode needs were then calculated, by further moves along it, until at least 95% of it lay along calculated moves. That analysis is by our own code. To compare methods, the screened hybrid HSE06 and the GGAs PBEsol and RPBE were each set to relax the defect in that cell, and to move it there along the highest of those modes, up to three (only the highest of a degenerate set), allowing for a small change in their shape. All keep that one lattice. Each method's own would change its values. There is no dispersion term, spin–orbit coupling, temperature or zero-point expansion of the lattice.", "lab_check": "For modes of heavier atoms, r²SCAN passed a check against 45 measured lines in semiconductors, with none in an oxide. It found no mode for one. Its harmonic values of the rest were 2.0% off on average and 9% at worst, and its changes between defects in one host were 8% off, with the right sign in 269 of the 270 that were over 3%. HSE06 was about 2% off, and PBEsol and RPBE 3 to 4% too low. Over both H and heavier atoms, 45 isotope shifts were 4.6% off. Most of the measured lines were read in abstracts, reviews and tables, and no mode in a gap of the host's bands was among them.", "known_error": "In 95 defects in oxides, nitrides and other crystals with wide gaps, a cell of about twice this size changed local modes by 0.5% on average and 2.6% at most, but for one that relaxed otherwise. A 2×2×2 k-mesh changed those of about 120 defects by 0.2% on average and 3% at most. Harder PAW files at 950 eV changed 115 defects' modes by 0.5% on average and 7% at most. Moving every atom changed three defects' by at most 0.2%. A mode near a band's edge can count as local in one cell and not in another, and one can be missed if it's weakly localised, above all in a gap, or if it lies mostly on a displaced neighbour. Under 1,000 cm⁻¹ HSE06's values, which come from its forces, are now and then rough. ", "definitions": "A local mode here lies outside the perfect crystal's phonon bands (over 1% above their top, or in a gap and 2.5% clear of them), and has at least 30% of its kinetic energy on the light atoms and their neighbours. The defect's other atoms may have modes of their own, which are given apart, and only where they were calculated and lie over 2% above the bands. The point group is that of the atoms within about 3 Å of the defect, to 0.05 Å. Modes that it makes degenerate are given as one, at their mean, since the cell's shape and its k-points can split them, and can lower the point group too. Wavenumbers are harmonic unless they're called anharmonic, and are for each element's commonest isotope. Whether a mode shows in infrared absorption or Raman scattering isn't calculated. A light atom's force constants and own wavenumbers are with every other atom held, along its three principal axes, and aren't lines of a spectrum. Its quartiles are those of the wavenumbers among which its kinetic energy along that axis is shared once all atoms move. Inside the host's bands these are rough, since they rest mostly on the perfect crystal's force constants, and are no sharp lines. A small v is a vacancy.", "notes": ["PBEsol has no value for a mode that may mix strongly with others in that method, or that it found unstable."], "structure_in_r²SCAN": {"shape": "One Al lies on a 6-fold site of Mg, with 6 O at 1.91 to 2.08 Å. One B lies 0.69 Å from a 6-fold site of Mg, with 3 O at 1.54 to 1.55 Å and 3 Mg at 2.53 to 2.54 Å. Those two atoms are 3.48 Å apart.", "point_group": "Cs", "atoms_Å": {"Al#1": "0.000 0.000 0.000", "B#2": "0.403 -2.441 -2.446", "O#3": "0.108 -3.926 -2.144", "O#4": "0.106 -2.139 -3.933", "O#5": "1.893 -2.145 -2.149", "O#6": "0.004 -1.899 0.217", "O#7": "0.005 0.219 -1.900", "O#8": "-1.968 0.057 0.049", "O#9": "1.978 0.042 0.043", "O#10": "0.007 0.086 2.070", "O#11": "0.003 2.082 0.082", "Mg#12": "2.174 -4.212 -2.061", "Mg#13": "0.012 -4.213 -4.218", "Mg#14": "2.172 -2.059 -4.222"}, "largest_force_left_eV/Å": 0.009}, "electrons_in_r²SCAN": {"net_spin_μB": 1, "moments_in_the_atoms'_spheres_μB": {"B#2": 0.43}, "least_gap_within_one_spin_at_the_k_point_eV": 2.09, "energies_of_other_net_spins_above_it_unrelaxed_eV": {"3 μB": 6.36}}, "top_of_the_host's_phonon_bands_in_r²SCAN": "703 cm⁻¹, from the force constants of a perfect cell of 160 sites. Those lack the long-range field of the longest longitudinal optical waves, which may lie higher, or in a gap. Without that field a gap among the optical bands can also close, and a mode in it then isn't listed.", "local_modes": [{"r²SCAN_wavenumber_cm⁻¹": 774, "degeneracy": 1, "lies": "10% above the host's phonon bands", "shares_of_its_kinetic_energy": {"B#2": 0.67, "O#3": 0.11, "O#4": 0.07, "O#5": 0.04}, "moves_for_a_longest_of_1": {"B#2": "-0.19 0.83 0.53", "O#3": "0.02 -0.33 -0.10", "O#4": "0.01 -0.16 -0.21", "O#5": "0.10 -0.15 -0.08", "O#9": "0.03 0.02 0.04", "Mg#12": "0.07 0.01 0.03", "Mg#13": "-0.02 -0.03 -0.07"}, "changes_of_bonds_with_those_moves": {"B#2–O#3": 0.95, "B#2–O#4": 0.48, "B#2–Mg#12": 0.67, "B#2–Mg#14": 0.39, "B#2–Mg#13": 0.99}, "direction_of_B#2's_move": "17° from a ⟨110⟩ direction", "isotopes_in_r²SCAN": [{"change": "¹⁰B in place of ¹¹B at B#2", "wavenumber_cm⁻¹": 800, "shift_cm⁻¹": 26.1}], "by_method_cm⁻¹": {"r²SCAN": 774, "HSE06": 785, "RPBE": 721}, "methods'_range_as_%_of_their_mean": 8.4}, {"r²SCAN_wavenumber_cm⁻¹": 767, "degeneracy": 1, "lies": "9% above the host's phonon bands", "shares_of_its_kinetic_energy": {"B#2": 0.57, "O#4": 0.09, "O#5": 0.05, "O#3": 0.05, "Mg#13": 0.02}, "moves_for_a_longest_of_1": {"B#2": "-0.33 -0.51 0.79", "O#3": "0.04 0.19 -0.14", "O#4": "0.09 0.10 -0.30", "O#5": "0.13 0.13 -0.17", "O#7": "0.02 0.02 -0.05", "Mg#12": "-0.09 -0.03 0.03", "Mg#13": "-0.02 -0.09 0.09", "Mg#14": "0.09 -0.01 -0.03"}, "changes_of_bonds_with_those_moves": {"B#2–O#3": -0.92, "B#2–O#4": 1.09, "B#2–O#5": 0.38, "B#2–Mg#12": -0.28, "B#2–Mg#14": 0.95, "B#2–Mg#13": 0.15}, "direction_of_B#2's_move": "19° from a ⟨111⟩ direction", "isotopes_in_r²SCAN": [{"change": "¹⁰B in place of ¹¹B at B#2", "wavenumber_cm⁻¹": 789, "shift_cm⁻¹": 22.0}], "by_method_cm⁻¹": {"r²SCAN": 767, "HSE06": 800, "PBEsol": 799, "RPBE": 770}, "methods'_range_as_%_of_their_mean": 4.3}, {"r²SCAN_wavenumber_cm⁻¹": 763, "degeneracy": 1, "lies": "9% above the host's phonon bands", "shares_of_its_kinetic_energy": {"B#2": 0.56, "O#5": 0.11, "O#3": 0.04, "O#4": 0.04, "Mg#14": 0.02}, "moves_for_a_longest_of_1": {"B#2": "-0.94 0.07 -0.33", "O#3": "0.21 -0.04 0.10", "O#4": "0.19 0.03 0.11", "O#5": "0.36 -0.03 0.06", "O#6": "0.06 0.00 0.02", "O#7": "0.06 0.00 0.03", "O#9": "0.02 -0.07 -0.05", "Mg#12": "-0.01 -0.12 -0.01", "Mg#13": "-0.04 0.06 0.01", "Mg#14": "-0.07 0.01 -0.12"}, "changes_of_bonds_with_those_moves": {"B#2–O#4": -0.65, "B#2–O#5": 1.3, "B#2–Mg#12": 0.83, "B#2–Mg#14": 0.45, "B#2–Mg#13": -0.37}, "direction_of_B#2's_move": "20° from a ⟨100⟩ direction", "isotopes_in_r²SCAN": [{"change": "¹⁰B in place of ¹¹B at B#2", "wavenumber_cm⁻¹": 785, "shift_cm⁻¹": 21.6}, {"change": "¹⁸O in place of ¹⁶O at O#5", "wavenumber_cm⁻¹": 759, "shift_cm⁻¹": -4.6}], "by_method_cm⁻¹": {"r²SCAN": 763, "HSE06": 798, "PBEsol": 794, "RPBE": 766}, "methods'_range_as_%_of_their_mean": 4.5}], "light_atoms_in_r²SCAN": [{"atom": "B#2", "neighbours_Å": {"O#3": 1.544, "O#4": 1.546, "O#5": 1.548, "Mg#12": 2.534, "Mg#14": 2.536, "Mg#13": 2.536}, "principal_axes": [{"axis": "-0.46 0.65 0.60", "force_constant_eV/Å²": 19.1, "own_wavenumber_cm⁻¹": 686, "quartiles_cm⁻¹": [580, 770, 770]}, {"axis": "-0.30 -0.75 0.59", "force_constant_eV/Å²": 17.0, "own_wavenumber_cm⁻¹": 648, "quartiles_cm⁻¹": [480, 770, 770]}, {"axis": "0.84 0.09 0.54", "force_constant_eV/Å²": 16.8, "own_wavenumber_cm⁻¹": 643, "quartiles_cm⁻¹": [470, 760, 760]}]}, {"atom": "Al#1", "neighbours_Å": {"O#6": 1.911, "O#7": 1.913, "O#8": 1.97, "O#9": 1.979, "O#10": 2.072, "O#11": 2.084}, "principal_axes": [{"axis": "-1.00 -0.03 0.07", "force_constant_eV/Å²": 17.4, "own_wavenumber_cm⁻¹": 419, "quartiles_cm⁻¹": [290, 380, 510]}, {"axis": "0.07 -0.68 0.73", "force_constant_eV/Å²": 16.7, "own_wavenumber_cm⁻¹": 410, "quartiles_cm⁻¹": [280, 360, 510]}, {"axis": "0.02 0.73 0.68", "force_constant_eV/Å²": 13.4, "own_wavenumber_cm⁻¹": 368, "quartiles_cm⁻¹": [220, 290, 430]}]}], "bonds_by_method_Å": {"mean from B#2 to O#3, O#4 and O#5": {"r²SCAN": 1.546, "HSE06": 1.533, "PBEsol": 1.527, "RPBE": 1.545}, "mean from Al#1 to O#6, O#7, O#8 and O#9": {"r²SCAN": 1.943, "HSE06": 1.941, "PBEsol": 1.948, "RPBE": 1.95}}, "host_crystal": {"primitive_cell_Å": ["2.1019 -2.1019 0.0000", "-2.1019 0.0000 -2.1019", "2.1019 2.1019 0.0000"], "supercell_matrices": {"78 sites": [[-1, 3, 1], [1, 3, 4], [4, 3, 2]]}}, "run_times": ["r²SCAN relaxation, force constants and local modes, in VASP, in the small cell (78 atoms): 3,836 s on 16 vCPUs (AMD EPYC).", "HSE06 relaxation and displacements, in VASP, in the small cell (78 atoms): 2,108 s on 32 vCPUs (AMD EPYC).", "PBEsol relaxation and displacements, in VASP, in the small cell (78 atoms): 734 s on 16 vCPUs (AMD EPYC).", "RPBE relaxation and displacements, in VASP, in the small cell (78 atoms): 756 s on 16 vCPUs (Intel Xeon).", "r²SCAN single point at another spin, in VASP, in the small cell (78 atoms): 197 s on 16 vCPUs (AMD EPYC)."]}